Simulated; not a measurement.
{"series": "Reactions of Ru(PhEt)(chd) in the gas: abstraction at C–H", "what_changes": "the other molecule", "about": "These values are gathered from the members' own records, and the series may have further members that aren't given here. A pair of members is compared in the methods that have both. The methods disagree on it if two put it in opposite orders, each by more than any stated margin, and it's otherwise too close to tell if one is within that margin. Signs are counted likewise. A percentage is null where the mean size is within the margin. Agreement between methods doesn't show that they're right.", "quantities": [{"quantity": "the reaction's enthalpy at 298 K, in kJ/mol", "methods_and_checks": ["Single points in def2-TZVPD in PySCF, on ωB97X-D3(BJ) structures (or in a few cases ωB97X-V's) that the learned potential OrbMol-v2 proposed, with harmonic thermal terms. Each is one reaction of free molecules in the gas, which was listed by rule, and the pair may react faster in another way. Against measurements on small molecules, ωB97M-V missed three of our five marks. Its reaction enthalpies are off by 7 kJ/mol on average (8%) in 27 cases with no transition metal, which passed, and by 20 (24%) in 14 with one, which missed. Its 16 rates of abstraction are off threefold on average, which passed. Its 12 other rates are off twentyfold, and their changes between like cases by 106%, which missed. The worst are its only two of transition metals: Ti(NMe2)4 with NH3 is ten million times too slow, for no known reason, and Fe(CO)4 with H2, which changes spin, 20,000 times too fast. Its 20 activation energies are off by 7 kJ/mol (42%), which missed. In that order CCSD(T), which lacks that Ti case, is off by 6%, 16%, elevenfold, eightfold and 21%. Four more cases have no calculated rate. Nearly all the rates are of silanes and germanes, and none is of Mo, W, Ru, Rh or Ir, nor of an exchange between centres, a silylation, an addition to an oxo or a transfer of O."], "members": [{"member": "Ru(PhEt)(chd) + CH3 → Ru(cyclo[C(CH2CH2)CHCHCHCHCH])(chd) + CH4 (PhEt is ethylbenzene, C8H10) (chd is 1,3-cyclohexadiene, C6H8)", "ωB97M-V": -16.5, "PW6B95-D3(BJ)": -20.6, "PBE0-D3(BJ)": -18.2, "r²SCAN-D4": -17.5}, {"member": "Ru(PhEt)(chd) + CH3 → Ru(cyclo[C(CHCH3)CHCHCHCHCH])(chd) + CH4 (PhEt is ethylbenzene, C8H10) (chd is 1,3-cyclohexadiene, C6H8)", "ωB97M-V": -60.4, "PW6B95-D3(BJ)": -74.5, "PBE0-D3(BJ)": -67.5, "r²SCAN-D4": -69.7}, {"member": "Ru(PhEt)(chd) + CH3 → Ru(cyclo[CH2CHCHCHCHCH])(PhEt) + CH4 (PhEt is ethylbenzene, C8H10) (chd is 1,3-cyclohexadiene, C6H8)", "ωB97M-V": -84.0, "PW6B95-D3(BJ)": -91.6, "PBE0-D3(BJ)": -78.0, "r²SCAN-D4": -75.5}, {"member": "Ru(PhEt)(chd) + F → Ru(cyclo[C(CH2CH2)CHCHCHCHCH])(chd) + HF (PhEt is ethylbenzene, C8H10) (chd is 1,3-cyclohexadiene, C6H8)", "note": "Its own record has doubts.", "ωB97M-V": -138.3, "PW6B95-D3(BJ)": -139.8, "PBE0-D3(BJ)": -140.8, "r²SCAN-D4": -152.9}, {"member": "Ru(PhEt)(chd) + F → Ru(cyclo[C(CHCH3)CHCHCHCHCH])(chd) + HF (PhEt is ethylbenzene, C8H10) (chd is 1,3-cyclohexadiene, C6H8)", "note": "Its own record has doubts.", "ωB97M-V": -182.2, "PW6B95-D3(BJ)": -193.7, "PBE0-D3(BJ)": -190.1, "r²SCAN-D4": -205.1}, {"member": "Ru(PhEt)(chd) + F → Ru(cyclo[CH2CHCHCHCHCH])(PhEt) + HF (PhEt is ethylbenzene, C8H10) (chd is 1,3-cyclohexadiene, C6H8)", "note": "Its own record has doubts.", "ωB97M-V": -205.8, "PW6B95-D3(BJ)": -210.9, "PBE0-D3(BJ)": -200.5, "r²SCAN-D4": -210.9}, {"member": "Ru(PhEt)(chd) + H → Ru(cyclo[C(CH2CH2)CHCHCHCHCH])(chd) + H2 (PhEt is ethylbenzene, C8H10) (chd is 1,3-cyclohexadiene, C6H8)", "ωB97M-V": -8.9, "PW6B95-D3(BJ)": -12.4, "PBE0-D3(BJ)": -7.1, "r²SCAN-D4": -26.3}, {"member": "Ru(PhEt)(chd) + H → Ru(cyclo[C(CHCH3)CHCHCHCHCH])(chd) + H2 (PhEt is ethylbenzene, C8H10) (chd is 1,3-cyclohexadiene, C6H8)", "ωB97M-V": -52.8, "PW6B95-D3(BJ)": -66.3, "PBE0-D3(BJ)": -56.4, "r²SCAN-D4": -78.6}, {"member": "Ru(PhEt)(chd) + H → Ru(cyclo[CH2CHCHCHCHCH])(PhEt) + H2 (PhEt is ethylbenzene, C8H10) (chd is 1,3-cyclohexadiene, C6H8)", "ωB97M-V": -76.4, "PW6B95-D3(BJ)": -83.4, "PBE0-D3(BJ)": -66.8, "r²SCAN-D4": -84.3}, {"member": "Ru(PhEt)(chd) + OH → Ru(cyclo[C(CH2CH2)CHCHCHCHCH])(chd) + H2O (PhEt is ethylbenzene, C8H10) (chd is 1,3-cyclohexadiene, C6H8)", "note": "Its own record has doubts.", "ωB97M-V": -67.4, "PW6B95-D3(BJ)": -67.8, "PBE0-D3(BJ)": -69.9, "r²SCAN-D4": -76.0}, {"member": "Ru(PhEt)(chd) + OH → Ru(cyclo[C(CHCH3)CHCHCHCHCH])(chd) + H2O (PhEt is ethylbenzene, C8H10) (chd is 1,3-cyclohexadiene, C6H8)", "note": "Its own record has doubts.", "ωB97M-V": -111.3, "PW6B95-D3(BJ)": -121.7, "PBE0-D3(BJ)": -119.3, "r²SCAN-D4": -128.2}, {"member": "Ru(PhEt)(chd) + OH → Ru(cyclo[CH2CHCHCHCHCH])(PhEt) + H2O (PhEt is ethylbenzene, C8H10) (chd is 1,3-cyclohexadiene, C6H8)", "note": "Its own record has doubts.", "ωB97M-V": -134.9, "PW6B95-D3(BJ)": -138.8, "PBE0-D3(BJ)": -129.7, "r²SCAN-D4": -133.9}], "agreement": {"margin": 4.0, "all methods": {"on_each_member's_sign": {"agree": 12, "disagree": 0}, "on_each_pair's_order": {"agree": 56, "disagree": 4, "too_close_to_tell": 6}}, "PW6B95-D3(BJ) against ωB97M-V": {"on_each_member's_sign": {"agree": 12, "disagree": 0}, "on_each_pair's_order": {"agree": 63, "disagree": 1, "too_close_to_tell": 2}, "mean_difference": -6.88, "mean_absolute_difference_as_percent_of_the_mean_size": 7.3, "mean_absolute_difference_in_changes_between_members_as_percent_of_their_mean_size": 7.5}, "PBE0-D3(BJ) against ωB97M-V": {"on_each_member's_sign": {"agree": 12, "disagree": 0}, "on_each_pair's_order": {"agree": 62, "disagree": 0, "too_close_to_tell": 4}, "mean_difference": -0.45, "mean_absolute_difference_as_percent_of_the_mean_size": 5.4, "mean_absolute_difference_in_changes_between_members_as_percent_of_their_mean_size": 9.7}, "r²SCAN-D4 against ωB97M-V": {"on_each_member's_sign": {"agree": 12, "disagree": 0}, "on_each_pair's_order": {"agree": 59, "disagree": 3, "too_close_to_tell": 4}, "mean_difference": -10.0, "mean_absolute_difference_as_percent_of_the_mean_size": 12.2, "mean_absolute_difference_in_changes_between_members_as_percent_of_their_mean_size": 16.5}}}, {"quantity": "the enthalpy of the fastest path's highest saddle over the free reactants at 298 K, in kJ/mol", "methods_and_checks": ["Single points in def2-TZVPD in PySCF, on ωB97X-D3(BJ) structures (or in a few cases ωB97X-V's) that the learned potential OrbMol-v2 proposed, with harmonic thermal terms. Each is one reaction of free molecules in the gas, which was listed by rule, and the pair may react faster in another way. Against measurements on small molecules, ωB97M-V missed three of our five marks. Its reaction enthalpies are off by 7 kJ/mol on average (8%) in 27 cases with no transition metal, which passed, and by 20 (24%) in 14 with one, which missed. Its 16 rates of abstraction are off threefold on average, which passed. Its 12 other rates are off twentyfold, and their changes between like cases by 106%, which missed. The worst are its only two of transition metals: Ti(NMe2)4 with NH3 is ten million times too slow, for no known reason, and Fe(CO)4 with H2, which changes spin, 20,000 times too fast. Its 20 activation energies are off by 7 kJ/mol (42%), which missed. In that order CCSD(T), which lacks that Ti case, is off by 6%, 16%, elevenfold, eightfold and 21%. Four more cases have no calculated rate. Nearly all the rates are of silanes and germanes, and none is of Mo, W, Ru, Rh or Ir, nor of an exchange between centres, a silylation, an addition to an oxo or a transfer of O."], "members": [{"member": "Ru(PhEt)(chd) + CH3 → Ru(cyclo[C(CH2CH2)CHCHCHCHCH])(chd) + CH4 (PhEt is ethylbenzene, C8H10) (chd is 1,3-cyclohexadiene, C6H8)", "ωB97M-V": 54.7, "PW6B95-D3(BJ)": 44.6, "PBE0-D3(BJ)": 39.2, "r²SCAN-D4": 39.1}, {"member": "Ru(PhEt)(chd) + CH3 → Ru(cyclo[C(CHCH3)CHCHCHCHCH])(chd) + CH4 (PhEt is ethylbenzene, C8H10) (chd is 1,3-cyclohexadiene, C6H8)", "ωB97M-V": 39.8, "PW6B95-D3(BJ)": 27.8, "PBE0-D3(BJ)": 24.4, "r²SCAN-D4": 23.4}, {"member": "Ru(PhEt)(chd) + CH3 → Ru(cyclo[CH2CHCHCHCHCH])(PhEt) + CH4 (PhEt is ethylbenzene, C8H10) (chd is 1,3-cyclohexadiene, C6H8)", "ωB97M-V": 31.9, "PW6B95-D3(BJ)": 19.2, "PBE0-D3(BJ)": 18.0, "r²SCAN-D4": 18.1}, {"member": "Ru(PhEt)(chd) + F → Ru(cyclo[C(CH2CH2)CHCHCHCHCH])(chd) + HF (PhEt is ethylbenzene, C8H10) (chd is 1,3-cyclohexadiene, C6H8)", "note": "Its own record has doubts.", "ωB97M-V": -99.8, "PW6B95-D3(BJ)": -110.1, "PBE0-D3(BJ)": -100.8, "r²SCAN-D4": -127.0}, {"member": "Ru(PhEt)(chd) + F → Ru(cyclo[C(CHCH3)CHCHCHCHCH])(chd) + HF (PhEt is ethylbenzene, C8H10) (chd is 1,3-cyclohexadiene, C6H8)", "note": "Its own record has doubts.", "ωB97M-V": -173.2, "PW6B95-D3(BJ)": -179.1, "PBE0-D3(BJ)": -172.6, "r²SCAN-D4": -201.3}, {"member": "Ru(PhEt)(chd) + F → Ru(cyclo[CH2CHCHCHCHCH])(PhEt) + HF (PhEt is ethylbenzene, C8H10) (chd is 1,3-cyclohexadiene, C6H8)", "note": "Its own record has doubts.", "ωB97M-V": -171.9, "PW6B95-D3(BJ)": -175.1, "PBE0-D3(BJ)": -169.4, "r²SCAN-D4": -188.7}, {"member": "Ru(PhEt)(chd) + H → Ru(cyclo[C(CH2CH2)CHCHCHCHCH])(chd) + H2 (PhEt is ethylbenzene, C8H10) (chd is 1,3-cyclohexadiene, C6H8)", "ωB97M-V": 39.5, "PW6B95-D3(BJ)": 30.5, "PBE0-D3(BJ)": 26.7, "r²SCAN-D4": 9.4}, {"member": "Ru(PhEt)(chd) + H → Ru(cyclo[C(CHCH3)CHCHCHCHCH])(chd) + H2 (PhEt is ethylbenzene, C8H10) (chd is 1,3-cyclohexadiene, C6H8)", "ωB97M-V": 25.4, "PW6B95-D3(BJ)": 13.8, "PBE0-D3(BJ)": 10.8, "r²SCAN-D4": -6.3}, {"member": "Ru(PhEt)(chd) + H → Ru(cyclo[CH2CHCHCHCHCH])(PhEt) + H2 (PhEt is ethylbenzene, C8H10) (chd is 1,3-cyclohexadiene, C6H8)", "ωB97M-V": 11.1, "PW6B95-D3(BJ)": 1.3, "PBE0-D3(BJ)": -2.1, "r²SCAN-D4": -18.1}, {"member": "Ru(PhEt)(chd) + OH → Ru(cyclo[C(CH2CH2)CHCHCHCHCH])(chd) + H2O (PhEt is ethylbenzene, C8H10) (chd is 1,3-cyclohexadiene, C6H8)", "note": "Its own record has doubts.", "ωB97M-V": -8.6, "PW6B95-D3(BJ)": -19.2, "PBE0-D3(BJ)": -20.9, "r²SCAN-D4": -33.1}, {"member": "Ru(PhEt)(chd) + OH → Ru(cyclo[CH2CHCHCHCHCH])(PhEt) + H2O (PhEt is ethylbenzene, C8H10) (chd is 1,3-cyclohexadiene, C6H8)", "note": "Its own record has doubts.", "ωB97M-V": -57.9, "PW6B95-D3(BJ)": -63.6, "PBE0-D3(BJ)": -69.1, "r²SCAN-D4": -93.8}], "agreement": {"margin": 4.0, "all methods": {"on_each_member's_sign": {"agree": 9, "disagree": 2}, "on_each_pair's_order": {"agree": 52, "disagree": 1, "too_close_to_tell": 2}}, "PW6B95-D3(BJ) against ωB97M-V": {"on_each_member's_sign": {"agree": 10, "disagree": 0, "too_close_to_tell": 1}, "on_each_pair's_order": {"agree": 53, "disagree": 0, "too_close_to_tell": 2}, "mean_difference": -9.17, "mean_absolute_difference_as_percent_of_the_mean_size": 14.1, "mean_absolute_difference_in_changes_between_members_as_percent_of_their_mean_size": 3.6}, "PBE0-D3(BJ) against ωB97M-V": {"on_each_member's_sign": {"agree": 10, "disagree": 0, "too_close_to_tell": 1}, "on_each_pair's_order": {"agree": 53, "disagree": 0, "too_close_to_tell": 2}, "mean_difference": -9.71, "mean_absolute_difference_as_percent_of_the_mean_size": 15.8, "mean_absolute_difference_in_changes_between_members_as_percent_of_their_mean_size": 7.7}, "r²SCAN-D4 against ωB97M-V": {"on_each_member's_sign": {"agree": 9, "disagree": 2}, "on_each_pair's_order": {"agree": 52, "disagree": 1, "too_close_to_tell": 2}, "mean_difference": -24.5, "mean_absolute_difference_as_percent_of_the_mean_size": 37.7, "mean_absolute_difference_in_changes_between_members_as_percent_of_their_mean_size": 9.3}}}]}